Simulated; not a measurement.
{"formula": "Y4CuAt5", "space_group": "C2/m", "property": "plasma frequency and Fermi velocity", "method": {"name": "r²SCAN+rVV10", "program": "The DFT code and BoltzTraP2 26.3.1", "known_error": "In our tests on 28 metals, its plasma frequencies missed the measured ones by 13% in the median and were mostly too high, most of all in the magnets Fe and FeSn, at 1.7 and 2.6 times the measured."}, "notes": ["BoltzTraP2 interpolated the bands from 457 irreducible k-points. The sums over the Fermi surface are at 300 K, without spin–orbit coupling. The plasma frequency is Drude's, unscreened. All electrons are taken to have one mean free path λ, which isn't calculated. Correlations that make electrons heavier are left out.", "The remaining notes are on the crystal's structure and ground state.", "Nearly all the compounds of At from which the hull is built are copies of like elements' compounds, so a missing competing phase is likelier than usual.", "Spin–orbit coupling, left out unless a result names it, is strong in At. In our r²SCAN tests it raised four astatides' formation energies by 0.2 eV per At atom, lowered KAtF₄'s by as much, and narrowed the astatides' gaps by up to 0.9 eV."], "values": {"plasma_frequency_eV": 0.98, "rms_fermi_velocity_1e5_m_per_s": 1.99, "resistivity_times_mean_free_path_1e-16_ohm_m2": 107, "lowest_plasma_frequency_eV": 0.75, "highest_plasma_frequency_eV": 1.19, "resistivity_times_mean_free_path_along_best_axis_1e-16_ohm_m2": 78.0, "resistivity_times_mean_free_path_along_worst_axis_1e-16_ohm_m2": 161}, "structure": {"cell": {"a": 19.377, "b": 4.156, "c": 8.947, "beta": 103.01}, "sites": [["Y", "4i", 0.141, 0, 0.0721], ["Y", "4i", 0.4994, 0, 0.7959], ["Cu", "2a", 0, 0, 0], ["At", "2c", 0, 0, 0.5], ["At", "4i", 0.3244, 0, 0.1797], ["At", "4i", 0.3299, 0, 0.6487]], "relaxed_in": "r²SCAN+rVV10", "starting_structure": "a guess, made by putting other elements into another crystal's structure, with its cell estimated from like compounds, by learned potentials and a fit to DFT's volumes"}, "ground_state": {"method": "r²SCAN+rVV10", "program": "dft", "energy_above_hull_meV_per_atom": 0, "magnetic_order": "none"}, "notes_on_the_results": {"notes": ["The plasma frequency is 1.19 eV along b, 0.95 at 19° from a and 0.75 at 19° from the normal to the ab plane, with a root mean square of 0.98. On their own k-mesh, these sums have 0.33 states per eV and atom at the Fermi level.", "The resistivity times λ is 78.0 × 10⁻¹⁶ Ω m² along b, 111 at 17° from a and 161 at 17° from the normal to the ab plane, with a harmonic mean of 107."]}, "run_times": {"this_property": ["r²SCAN+rVV10 single point with band energies, 5 runs (10 atoms, 144 k-points): from 37 s (bands at 69 k-points) to 90 s (bands at 320 k-points) on 16 vCPUs (Intel Xeon), summing to 5.3 min.", "BoltzTraP2, band interpolation and Boltzmann transport, 3 runs (10 atoms, 4 bands): from 3 s (69 irreducible k-points) to 3 s (457 irreducible k-points) on 4 vCPUs (AMD EPYC), summing to 9 s.", "Together these used 86 vCPU-minutes."]}}